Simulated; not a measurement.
{"material": "P6₃/mmc Co(0001) on Pm-3m SrZrO₃(100)", "family": "metals on semiconductors and insulators", "design": {"substrate": "SrZrO3 Pm-3m", "film": "Co", "fit": 1}, "method": "One abrupt interface between two stoichiometric slabs in vacuum, at 0 K, with the film strained to the substrate. Indices are on the axes of each space group's standard setting. Each crystal was relaxed beforehand in r²SCAN+rVV10 in VASP. The learned potential PET-MAD ranked its faces and endings, and with D3 chose the arrangement, and but for magnetic metals and some other magnets set the film's thinning and inner displacements and each slab's far face, which DFT holds as they are. r²SCAN+rVV10 in our DFT code (PAW, 480 eV, dipole correction) relaxed up to 6 Å on each side of the interface, and the same atoms of each slab alone, for up to three pairs of endings. The values are those of the pair with the highest work of separation less the cost of its two cuts, which is the potential's less what the bare slabs gain in DFT. Band edges are those of the unstrained bulk crystals in HSE06, plus any spin–orbit shift from r²SCAN in VASP, lined up by the atoms' potentials in each slab's middle, and followed to the interface along any field there.", "check_against_measurements": {"summary": "The barriers were compared with published measurements on 249 pairs, whatever face was measured and with a pair's two barriers related by its measured gap, and were 0.45 eV off for electrons and 0.53 for holes (root mean square), with the largest misses on wide gaps. Their differences between two substrates under one metal beat predicting none, though for electrons only narrowly without the gaps of over 5 eV, but those between two metals on one substrate didn't: they were 0.44 eV off against 0.38, though 70% of those measured at 0.2 eV or more had the right sign. The works were compared with those of 62 pairs, mostly from liquid drops on ceramics or glass and then raised by 28% (the median by which the solid metals' calculated surface energies exceed their liquids' measured surface tensions), and were 0.76 J/m² too high on average, most of all on nitrides, SiC and diamond, and their differences were worse than predicting none (1.04 against 0.54 J/m²). The dipole is unchecked. Where two metals' barriers were calculated to differ by 0.65 eV or more, the measured difference was typically a third of that, so a ranking of metals is the calculation's, and may not hold in real contacts. The 25 electron barriers that were calculated at 0.6 eV or less, with 1.5 eV or more for holes, were 0.5 eV too low on average. About a fifth of the library was added after this comparison: most of its magnets, ordered alloys and semimetals, every crystal of over 24 atoms, and those with Pr, Nd or a noble gas. Eleven electron barriers with those metals, seven of them Cr's, were then 0.77 eV off, or 0.43 without Cr on BN, which was 2.2 eV too low. Three more were stopped unfinished.", "properties": {"electron barrier": {"bar": "missed, with an error in a change of substrate of 0.63 eV, against a bar of 0.40 and 1.31 for predicting no change", "least_change_taken_as_resolved": "0.65 eV"}, "hole barrier": {"bar": "missed, with an error in a change of substrate of 0.80 eV, against a bar of 0.40 and 1.71 for predicting no change", "least_change_taken_as_resolved": "0.8 eV"}}, "failed": {"a barrier's change between two metals on one substrate": "an error of 0.44 eV, against a bar of 0.40 and 0.38 for predicting no change", "work of separation": "an error in a change of 1.04 J/m², against a bar of 0.45 and 0.54 for predicting no change"}}, "known_limit": "Against measurements of liquid metals on crystals with a gap, this method's works of separation did worse than predicting no change. They are those of ideal, clean faces, and can be many times the measured ones, above all on diamond, SiC and nitrides.", "warnings": ["Nothing tests how far the two crystals would react in time, or whether this interface could be grown. Other faces, endings or oxygen contents can give very different values."], "substrate": {"formula": "SrZrO3", "space_group": "Pm-3m", "lattice_lengths_A": [4.14, 4.14, 4.14], "face": "(100)", "cells_in_the_ending": 1, "outer_planes_before_relaxing": "ZrO₂, SrO at 2.1 Å", "on_the_relaxed_bare_face": "each element's outermost atom lies at a depth of 0.0 Å for O, 0.4 Å for Zr and 2.2 Å for Sr", "hse06_gap_eV": 4.85, "r2scan_rvv10_gap_without_spin_orbit_coupling_eV": 3.9, "spin_orbit_coupling_included": true, "bare_ionisation_energy_eV": 6.04, "bare_electron_affinity_eV": 1.19}, "film": {"formula": "Co", "space_group": "P6_3/mmc", "lattice_lengths_A": [2.466, 2.466, 4.003], "face": "(0001)", "cells_in_the_ending": 1, "outer_planes_before_relaxing": "Co, Co at 2.0 Å", "note": "The lattice lengths are the unstrained crystal's, and the bare levels the strained film's.", "bare_work_function_eV": 5.14}, "fit": "10 cells of Co(0001) on 3 of SrZrO₃(100), with [1-100] along [010], in 51.4 Å² and 135 atoms; the film is strained by +0.7% and −3.1% in the plane and +1.3% along its normal", "values": {"electron_barrier_eV": 2.13, "hole_barrier_eV": 2.72, "work_of_separation_J_per_m2": 1.37, "shortest_distance_across_A": 1.98, "interface_dipole_eV": 1.82}, "standard_errors": {"work_of_separation_J_per_m2": 0.02, "electron_barrier_eV": 0.47, "hole_barrier_eV": 0.47, "interface_dipole_eV": 0.78, "shortest_distance_across_A": 0.04}, "definitions": {"electron_barrier_eV": "The substrate's conduction edge less the Fermi level.", "hole_barrier_eV": "The Fermi level less the substrate's valence edge.", "work_of_separation_J_per_m2": "The energy to part the interface into two relaxed slabs, with the film still strained.", "shortest_distance_across_A": "The shortest distance between an atom of the substrate and one of the film.", "interface_dipole_eV": "How far joining raises the film's levels against the substrate's, from where a common vacuum level puts them.", "standard_errors": "Rough allowances for tied endings, a field in a slab, charge in r²SCAN's bands or a semimetal's gap on the k-mesh. They aren't statistical, and leave out the method's own error."}, "search": ["the learned potential PET-MAD, with D3's dispersion, relaxed 32 placings of 2 pairs of endings, and has a work of separation of 1.50 J/m² for this one", "SrZrO₃ ends, before relaxing and in one cell of its face, in ZrO₂, SrO at 2.1 Å", "Co ends, before relaxing and in one cell of its face, in Co, Co at 2.0 Å", "the potential has no spin, and was given Ni in place of Co", "in the search, ferromagnetic Co kept its bulk's structure throughout"], "other_endings": ["in the same DFT with SrZrO₃ ending in SrO, ZrO₂ at 2.1 Å, which ranks 0.02 J/m² behind: electron barrier 1.18 eV, hole barrier 3.67 eV, dipole +3.39 eV and work of separation 1.34 J/m², with a bare ionisation energy of 5.41 eV for SrZrO₃ and Co–O nearest across (its joined cell's furthest atom, of O, moved 0.49 Å)", "another pair of endings ties with the first, in this ranking or in the potential's alone, so its values could have come first"], "bonding": "shortest distance across 1.98 Å (Co–O, the film's atom first); contacts within 1.17 times their covalent radii and 0.7 Å of both atoms' shortest: Co–O 5.8 per nm² at 1.98–2.08 Å, Co–Zr 13.6 per nm² at 2.69–3.37 Å", "structure": {"cell_A": [[4.14, 0.0, 0.0], [0.0, 12.419, 0.0], [0.0, 0.0, 44.8]], "symbols": "Sr O Zr O O Sr O Zr O O Sr O Zr O O Sr O Zr O O Sr O Zr O O Sr O Zr O O Sr O Zr O O Sr O Zr O O Sr O Zr O O Sr O Zr O O Sr O Zr O O Sr O Zr O O Sr O Zr O O Sr O Zr O O Sr O Zr O O Co Co Co Co Co Co Co Co Co Co Co Co Co Co Co Co Co Co Co Co Co Co Co Co Co Co Co Co Co Co Co Co Co Co Co Co Co Co Co Co Co Co Co Co Co Co Co Co Co Co Co Co Co Co Co Co Co Co Co Co", "substrate_atoms": 75, "positions_from_the_learned_potential_A": [[0.01, 0.01, 7.16], [2.05, 2.05, 6.85], [2.07, 2.07, 8.88], [4.14, 2.06, 8.93], [2.07, 12.42, 8.93], [4.14, 12.42, 11.07], [2.07, 2.07, 11.01], [2.07, 2.07, 13.07], [0.0, 2.07, 13.07], [2.07, 0.0, 13.07], [0.0, 0.0, 15.14], [2.07, 2.07, 15.14], [2.07, 2.07, 17.21], [0.0, 2.07, 17.21], [2.07, 0.0, 17.21], [0.0, 0.0, 19.28], [2.07, 2.07, 19.28], [2.07, 2.09, 21.33], [4.14, 1.96, 21.29], [2.07, 12.4, 21.5], [4.14, 0.1, 23.27], [2.07, 2.41, 23.35], [2.08, 1.91, 25.39], [0.0, 1.97, 25.08], [2.07, 12.34, 24.76], [0.01, 4.15, 7.16], [2.05, 6.19, 6.85], [2.07, 6.21, 8.88], [4.14, 6.2, 8.93], [2.07, 4.14, 8.93], [4.14, 4.14, 11.07], [2.07, 6.21, 11.01], [2.07, 6.21, 13.07], [0.0, 6.21, 13.07], [2.07, 4.14, 13.07], [0.0, 4.14, 15.14], [2.07, 6.21, 15.14], [2.07, 6.21, 17.21], [0.0, 6.21, 17.21], [2.07, 4.14, 17.21], [0.0, 4.14, 19.28], [2.07, 6.21, 19.28], [2.07, 6.2, 21.32], [4.14, 6.26, 21.36], [2.06, 4.16, 21.19], [0.01, 4.0, 23.57], [2.07, 6.5, 23.39], [2.07, 6.14, 25.43], [4.14, 6.12, 25.1], [2.07, 4.08, 25.55], [0.01, 8.29, 7.16], [2.05, 10.33, 6.85], [2.07, 10.35, 8.88], [4.14, 10.34, 8.93], [2.07, 8.28, 8.93], [4.14, 8.28, 11.07], [2.07, 10.35, 11.01], [2.07, 10.35, 13.07], [0.0, 10.35, 13.07], [2.07, 8.28, 13.07], [0.0, 8.28, 15.14], [2.07, 10.35, 15.14], [2.07, 10.35, 17.21], [0.0, 10.35, 17.21], [2.07, 8.28, 17.21], [0.0, 8.28, 19.28], [2.07, 10.35, 19.28], [2.07, 10.3, 21.37], [4.14, 10.38, 21.41], [2.06, 8.28, 21.09], [0.0, 8.1, 23.32], [2.07, 9.82, 23.47], [2.07, 10.37, 25.41], [4.14, 10.36, 25.77], [2.06, 8.28, 25.98], [2.75, 5.31, 37.95], [2.06, 6.55, 35.92], [2.75, 5.31, 33.89], [2.06, 6.55, 31.86], [2.75, 5.31, 29.84], [2.06, 6.55, 27.81], [2.75, 7.8, 37.95], [2.06, 9.04, 35.92], [2.75, 7.8, 33.89], [2.06, 9.04, 31.86], [2.75, 7.8, 29.84], [2.06, 9.04, 27.81], [0.68, 6.55, 37.95], [4.13, 7.8, 35.92], [0.68, 6.55, 33.89], [4.13, 7.8, 31.86], [0.68, 6.55, 29.84], [4.13, 7.8, 27.81], [2.75, 10.28, 37.95], [2.06, 11.52, 35.92], [2.75, 10.28, 33.89], [2.06, 11.52, 31.86], [2.75, 10.28, 29.84], [2.06, 11.52, 27.81], [0.68, 9.04, 37.95], [4.13, 10.28, 35.92], [0.68, 9.04, 33.89], [4.13, 10.28, 31.86], [0.68, 9.04, 29.84], [4.13, 10.28, 27.81], [2.75, 0.34, 37.95], [2.06, 1.59, 35.92], [2.75, 0.34, 33.89], [2.06, 1.59, 31.86], [2.75, 0.34, 29.84], [2.06, 1.59, 27.81], [0.68, 11.52, 37.95], [4.13, 0.34, 35.92], [0.68, 11.52, 33.89], [4.13, 0.34, 31.86], [0.68, 11.52, 29.84], [4.13, 0.34, 27.81], [2.75, 2.83, 37.95], [2.06, 4.07, 35.92], [2.75, 2.83, 33.89], [2.06, 4.07, 31.86], [2.75, 2.83, 29.84], [2.06, 4.07, 27.81], [0.68, 1.59, 37.95], [4.13, 2.83, 35.92], [0.68, 1.59, 33.89], [4.13, 2.83, 31.86], [0.68, 1.59, 29.84], [4.13, 2.83, 27.81], [0.68, 4.07, 37.95], [4.13, 5.31, 35.92], [0.68, 4.07, 33.89], [4.13, 5.31, 31.86], [0.68, 4.07, 29.84], [4.13, 5.31, 27.81]], "relaxed_positions_A": [[0.01, 0.01, 7.16], [2.05, 2.05, 6.85], [2.07, 2.07, 8.88], [4.14, 2.06, 8.93], [2.07, 12.42, 8.93], [4.14, 12.42, 11.07], [2.07, 2.07, 11.01], [2.07, 2.07, 13.07], [0.0, 2.07, 13.07], [2.07, 0.0, 13.07], [0.0, 0.0, 15.14], [2.07, 2.07, 15.14], [2.07, 2.07, 17.21], [0.0, 2.07, 17.21], [2.07, 0.0, 17.21], [0.0, 0.0, 19.28], [2.07, 2.07, 19.28], [2.07, 2.1, 21.34], [4.14, 1.96, 21.31], [2.07, 12.4, 21.51], [4.13, 0.08, 23.25], [2.07, 2.44, 23.37], [2.07, 1.91, 25.37], [-0.0, 1.98, 25.14], [2.06, 12.36, 24.73], [0.01, 4.15, 7.16], [2.05, 6.19, 6.85], [2.07, 6.21, 8.88], [4.14, 6.2, 8.93], [2.07, 4.14, 8.93], [4.14, 4.14, 11.07], [2.07, 6.21, 11.01], [2.07, 6.21, 13.07], [0.0, 6.21, 13.07], [2.07, 4.14, 13.07], [0.0, 4.14, 15.14], [2.07, 6.21, 15.14], [2.07, 6.21, 17.21], [0.0, 6.21, 17.21], [2.07, 4.14, 17.21], [0.0, 4.14, 19.28], [2.07, 6.21, 19.28], [2.07, 6.2, 21.32], [4.14, 6.24, 21.41], [2.07, 4.15, 21.17], [-0.0, 4.06, 23.6], [2.07, 6.4, 23.43], [2.06, 6.23, 25.45], [4.13, 6.13, 25.21], [2.05, 4.1, 25.56], [0.01, 8.29, 7.16], [2.05, 10.33, 6.85], [2.07, 10.35, 8.88], [4.14, 10.34, 8.93], [2.07, 8.28, 8.93], [4.14, 8.28, 11.07], [2.07, 10.35, 11.01], [2.07, 10.35, 13.07], [0.0, 10.35, 13.07], [2.07, 8.28, 13.07], [0.0, 8.28, 15.14], [2.07, 10.35, 15.14], [2.07, 10.35, 17.21], [0.0, 10.35, 17.21], [2.07, 8.28, 17.21], [0.0, 8.28, 19.28], [2.07, 10.35, 19.28], [2.07, 10.3, 21.34], [4.14, 10.4, 21.39], [2.07, 8.26, 21.09], [-0.01, 8.15, 23.37], [2.07, 9.8, 23.4], [2.06, 10.39, 25.33], [4.13, 10.33, 25.48], [2.05, 8.29, 25.82], [2.74, 5.34, 37.94], [2.05, 6.58, 35.91], [2.74, 5.34, 33.88], [2.09, 6.57, 31.9], [2.74, 5.27, 29.86], [2.06, 6.54, 28.12], [2.74, 7.82, 37.94], [2.05, 9.06, 35.91], [2.74, 7.82, 33.88], [2.07, 9.07, 31.89], [2.71, 7.85, 29.91], [2.08, 8.95, 27.8], [0.67, 6.58, 37.94], [4.12, 7.82, 35.91], [0.67, 6.58, 33.88], [4.16, 7.83, 31.91], [0.61, 6.58, 29.92], [4.14, 7.79, 27.96], [2.74, 10.3, 37.94], [2.05, 11.55, 35.91], [2.74, 10.3, 33.88], [2.08, 11.53, 31.89], [2.75, 10.27, 29.77], [2.08, 11.58, 27.97], [0.67, 9.06, 37.94], [4.12, 10.3, 35.91], [0.67, 9.06, 33.88], [4.13, 10.3, 31.91], [0.67, 9.11, 29.77], [4.13, 10.35, 27.51], [2.74, 0.37, 37.94], [2.05, 1.61, 35.91], [2.74, 0.37, 33.88], [2.09, 1.62, 31.91], [2.72, 0.35, 29.92], [2.07, 1.58, 28.05], [0.67, 11.55, 37.94], [4.12, 0.37, 35.91], [0.67, 11.55, 33.88], [4.16, 0.36, 31.93], [0.64, 11.51, 29.82], [4.14, 0.39, 27.9], [2.74, 2.85, 37.94], [2.05, 4.09, 35.91], [2.74, 2.85, 33.88], [2.07, 4.09, 31.93], [2.73, 2.89, 29.84], [2.09, 4.06, 27.54], [0.67, 1.61, 37.94], [4.12, 2.85, 35.91], [0.67, 1.61, 33.88], [4.15, 2.86, 31.89], [0.63, 1.6, 29.89], [4.14, 2.82, 27.88], [0.67, 4.09, 37.94], [4.12, 5.34, 35.91], [0.67, 4.09, 33.88], [4.15, 5.33, 31.9], [0.7, 4.09, 29.76], [4.13, 5.34, 27.85]], "largest_force_eV_per_A": 0.069}, "run_times": ["structure search with the learned potential PET-MAD and D3 (135 atoms): 280 s on 16 vCPUs (AMD EPYC).", "r²SCAN+rVV10 potentials and edges of a bulk crystal in our DFT code (5 atoms): 4 s on 16 vCPUs (AMD EPYC).", "HSE06 band edges of a bulk crystal in our DFT code (5 atoms): 7 s on 16 vCPUs (AMD EPYC).", "r²SCAN+rVV10 relaxation of a slab in our DFT code, 6 runs (60 to 135 atoms): 61 to 4,097 s each on 16 vCPUs (AMD EPYC, Intel Xeon).", "r²SCAN+rVV10 single point of a slab in our DFT code, 2 runs (135 atoms): 1,245 to 1,610 s each on 60 vCPUs (Intel Xeon).", "r²SCAN+rVV10 single point of a slab in our DFT code, 3 runs (60 to 75 atoms): 75 to 154 s each on 16 vCPUs (AMD EPYC, Intel Xeon)."]}